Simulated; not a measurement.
{"material": "P4₂/mnm RuO₂(110) on Pca2₁ PtGeSe(010)", "family": "metals on semiconductors and insulators", "design": {"substrate": "PtGeSe", "film": "RuO2", "fit": 1}, "method": "One abrupt interface between two stoichiometric slabs in vacuum, at 0 K, with the film strained to the substrate. Indices are on the axes of each space group's standard setting. Each crystal was relaxed beforehand in r²SCAN+rVV10 in VASP. The learned potential PET-MAD ranked its faces and endings, and with D3 chose the arrangement, and but for magnetic metals and some other magnets set the film's thinning and inner displacements and each slab's far face, which DFT holds as they are. r²SCAN+rVV10 in our DFT code (PAW, 480 eV, dipole correction) relaxed up to 6 Å on each side of the interface, and the same atoms of each slab alone, for up to three pairs of endings. The values are those of the pair with the highest work of separation less the cost of its two cuts, which is the potential's less what the bare slabs gain in DFT. Band edges are those of the unstrained bulk crystals in HSE06, plus any spin–orbit shift from r²SCAN in VASP, lined up by the atoms' potentials in each slab's middle, and followed to the interface along any field there.", "check_against_measurements": {"summary": "The barriers were compared with published measurements on 249 pairs, whatever face was measured and with a pair's two barriers related by its measured gap, and were 0.45 eV off for electrons and 0.53 for holes (root mean square), with the largest misses on wide gaps. Their differences between two substrates under one metal beat predicting none, though for electrons only narrowly without the gaps of over 5 eV, but those between two metals on one substrate didn't: they were 0.44 eV off against 0.38, though 70% of those measured at 0.2 eV or more had the right sign. The works were compared with those of 62 pairs, mostly from liquid drops on ceramics or glass and then raised by 28% (the median by which the solid metals' calculated surface energies exceed their liquids' measured surface tensions), and were 0.76 J/m² too high on average, most of all on nitrides, SiC and diamond, and their differences were worse than predicting none (1.04 against 0.54 J/m²). The dipole is unchecked. Where two metals' barriers were calculated to differ by 0.65 eV or more, the measured difference was typically a third of that, so a ranking of metals is the calculation's, and may not hold in real contacts. The 25 electron barriers that were calculated at 0.6 eV or less, with 1.5 eV or more for holes, were 0.5 eV too low on average. About a fifth of the library was added after this comparison: most of its magnets, ordered alloys and semimetals, every crystal of over 24 atoms, and those with Pr, Nd or a noble gas. Eleven electron barriers with those metals, seven of them Cr's, were then 0.77 eV off, or 0.43 without Cr on BN, which was 2.2 eV too low. Three more were stopped unfinished.", "properties": {"electron barrier": {"bar": "missed, with an error in a change of substrate of 0.63 eV, against a bar of 0.40 and 1.31 for predicting no change", "least_change_taken_as_resolved": "0.65 eV"}, "hole barrier": {"bar": "missed, with an error in a change of substrate of 0.80 eV, against a bar of 0.40 and 1.71 for predicting no change", "least_change_taken_as_resolved": "0.8 eV"}}, "failed": {"a barrier's change between two metals on one substrate": "an error of 0.44 eV, against a bar of 0.40 and 0.38 for predicting no change", "work of separation": "an error in a change of 1.04 J/m², against a bar of 0.45 and 0.54 for predicting no change"}}, "known_limit": "Against measurements of liquid metals on crystals with a gap, this method's works of separation did worse than predicting no change. They are those of ideal, clean faces, and can be many times the measured ones, above all on diamond, SiC and nitrides.", "warnings": ["Nothing tests how far the two crystals would react in time, or whether this interface could be grown. Other faces, endings or oxygen contents can give very different values."], "substrate": {"formula": "PtGeSe", "space_group": "Pca2_1", "lattice_lengths_A": [6.037, 6.093, 6.01], "face": "(010)", "cells_in_the_ending": 1, "outer_planes_before_relaxing": "Se₂, Pt₂ at 0.8 Å, Ge₂ at 1.5 Å, Ge₂ at 3.0 Å", "on_the_relaxed_bare_face": "each element's outermost atom lies at a depth of 0.0 Å for Se, 0.9 Å for Pt and 1.4 Å for Ge", "hse06_gap_eV": 0.9, "r2scan_rvv10_gap_without_spin_orbit_coupling_eV": 0.67, "spin_orbit_coupling_included": true, "bare_ionisation_energy_eV": 5.89, "bare_electron_affinity_eV": 4.99}, "film": {"formula": "RuO2", "space_group": "P4_2/mnm", "lattice_lengths_A": [4.469, 4.469, 3.11], "face": "(110)", "cells_in_the_ending": 1, "outer_planes_before_relaxing": "O, Ru₂O₂ at 1.2 Å, O at 2.5 Å", "on_the_relaxed_bare_face": "each element's outermost atom lies at a depth of 0.0 Å for O and 1.3 Å for Ru", "note": "The lattice lengths are the unstrained crystal's, and the bare levels the strained film's.", "bare_work_function_eV": 5.76}, "fit": "2 cells of RuO₂(110) on 1 of PtGeSe(010), with [001] along [001], in 36.3 Å² and 96 atoms; the film is strained by −3.4% and −4.5% in the plane and +1.7% along its normal", "values": {"electron_barrier_eV": 0.56, "hole_barrier_eV": 0.33, "work_of_separation_J_per_m2": 1.44, "shortest_distance_across_A": 2.32, "interface_dipole_eV": 0.21}, "standard_errors": {}, "definitions": {"electron_barrier_eV": "The substrate's conduction edge less the Fermi level.", "hole_barrier_eV": "The Fermi level less the substrate's valence edge.", "work_of_separation_J_per_m2": "The energy to part the interface into two relaxed slabs, with the film still strained.", "shortest_distance_across_A": "The shortest distance between an atom of the substrate and one of the film.", "interface_dipole_eV": "How far joining raises the film's levels against the substrate's, from where a common vacuum level puts them."}, "search": ["the learned potential PET-MAD, with D3's dispersion, relaxed 32 placings, and has a work of separation of 1.53 J/m² for this one", "PtGeSe ends, before relaxing and in one cell of its face, in Se₂, Pt₂ at 0.8 Å, Ge₂ at 1.5 Å, Ge₂ at 3.0 Å", "RuO₂ ends, before relaxing and in one cell of its face, in O, Ru₂O₂ at 1.2 Å, O at 2.5 Å"], "other_endings": [], "bonding": "shortest distance across 2.32 Å (O–Pt, the film's atom first); contacts within 1.17 times their covalent radii and 0.7 Å of both atoms' shortest: O–Pt 5.5 per nm² at 2.32–2.33 Å, Ru–Se 5.5 per nm² at 2.60–2.61 Å", "structure": {"cell_A": [[6.01, 0.0, 0.0], [0.0, 6.037, 0.0], [0.0, 0.0, 50.4]], "symbols": "Se Se Pt Pt Ge Ge Ge Ge Pt Pt Se Se Se Se Pt Pt Ge Ge Ge Ge Pt Pt Se Se Se Se Pt Pt Ge Ge Ge Ge Pt Pt Se Se Se Se Pt Pt Ge Ge Ge Ge Pt Pt Se Se O Ru Ru O O O O Ru Ru O O O O Ru Ru O O O O Ru Ru O O O O Ru Ru O O O O Ru Ru O O O O Ru Ru O O O O Ru Ru O O O", "substrate_atoms": 48, "positions_from_the_learned_potential_A": [[3.71, 5.34, 7.19], [0.71, 3.72, 7.18], [5.99, 6.03, 8.06], [2.98, 3.03, 8.06], [2.28, 0.7, 8.6], [5.29, 2.32, 8.6], [5.25, 5.31, 10.24], [2.25, 3.74, 10.24], [3.0, 6.0, 10.9], [6.0, 3.06, 10.9], [0.68, 0.71, 11.64], [3.69, 2.31, 11.64], [3.7, 5.33, 13.32], [0.69, 3.72, 13.32], [0.02, 0.05, 14.07], [3.03, 2.97, 14.07], [2.3, 0.72, 14.77], [5.3, 2.3, 14.77], [5.3, 5.32, 16.3], [2.3, 3.73, 16.3], [3.03, 5.98, 17.0], [0.02, 3.07, 17.0], [0.69, 0.7, 17.75], [3.7, 2.32, 17.75], [3.7, 5.33, 19.41], [0.69, 3.72, 19.41], [0.02, 0.05, 20.16], [3.03, 2.97, 20.16], [2.3, 0.72, 20.86], [5.3, 2.3, 20.86], [5.3, 5.32, 22.39], [2.3, 3.73, 22.39], [3.03, 5.98, 23.09], [0.02, 3.07, 23.09], [0.69, 0.7, 23.84], [3.7, 2.32, 23.84], [3.69, 5.33, 25.51], [0.69, 3.73, 25.51], [0.01, 0.06, 26.25], [3.02, 2.95, 26.25], [2.29, 0.7, 26.95], [5.3, 2.31, 26.95], [5.26, 5.37, 28.49], [2.26, 3.68, 28.49], [2.98, 5.92, 29.13], [5.99, 3.14, 29.13], [0.66, 0.85, 29.86], [3.67, 2.17, 29.86], [3.43, 1.52, 43.22], [3.44, 4.53, 41.84], [4.93, 1.51, 42.07], [4.94, 5.69, 42.02], [4.94, 3.37, 42.0], [3.43, 1.51, 40.73], [3.43, 4.53, 39.97], [3.43, 1.51, 38.78], [4.93, 4.53, 38.72], [4.94, 2.68, 38.75], [4.94, 0.35, 38.75], [3.43, 4.53, 37.47], [3.43, 1.51, 36.81], [3.43, 4.53, 35.52], [4.93, 1.51, 35.55], [4.93, 5.7, 35.54], [4.93, 3.37, 35.54], [3.43, 1.5, 34.29], [3.43, 4.53, 33.58], [3.46, 1.56, 32.35], [4.93, 4.54, 32.3], [4.99, 2.69, 32.36], [4.93, 0.34, 32.31], [3.4, 4.67, 31.01], [0.42, 1.52, 43.22], [0.43, 4.53, 41.84], [1.93, 1.51, 42.07], [1.93, 5.69, 42.02], [1.93, 3.37, 42.0], [0.43, 1.51, 40.73], [0.43, 4.53, 39.97], [0.43, 1.51, 38.78], [1.93, 4.53, 38.72], [1.93, 2.68, 38.75], [1.93, 0.35, 38.75], [0.43, 4.53, 37.47], [0.43, 1.51, 36.81], [0.42, 4.53, 35.52], [1.93, 1.51, 35.55], [1.93, 5.7, 35.54], [1.93, 3.37, 35.54], [0.43, 1.53, 34.29], [0.42, 4.53, 33.58], [0.45, 1.47, 32.35], [1.92, 4.53, 32.3], [1.92, 2.68, 32.32], [1.98, 0.34, 32.35], [0.4, 4.39, 31.01]], "relaxed_positions_A": [[3.71, 5.34, 7.19], [0.71, 3.72, 7.18], [5.99, 6.03, 8.06], [2.98, 3.03, 8.06], [2.28, 0.7, 8.6], [5.29, 2.32, 8.6], [5.25, 5.31, 10.24], [2.25, 3.74, 10.24], [3.0, 6.0, 10.9], [6.0, 3.06, 10.9], [0.68, 0.71, 11.64], [3.69, 2.31, 11.64], [3.7, 5.33, 13.32], [0.69, 3.72, 13.32], [0.02, 0.05, 14.07], [3.03, 2.97, 14.07], [2.3, 0.72, 14.77], [5.3, 2.3, 14.77], [5.3, 5.32, 16.3], [2.3, 3.73, 16.3], [3.03, 5.98, 17.0], [0.02, 3.07, 17.0], [0.69, 0.7, 17.75], [3.7, 2.32, 17.75], [3.7, 5.33, 19.41], [0.69, 3.72, 19.41], [0.02, 0.05, 20.16], [3.03, 2.97, 20.16], [2.3, 0.72, 20.86], [5.3, 2.3, 20.86], [5.3, 5.32, 22.39], [2.3, 3.73, 22.39], [3.03, 5.98, 23.09], [0.02, 3.07, 23.09], [0.69, 0.7, 23.84], [3.7, 2.32, 23.84], [3.68, 5.33, 25.51], [0.68, 3.73, 25.5], [0.0, 0.07, 26.25], [3.01, 2.95, 26.25], [2.28, 0.71, 26.95], [5.28, 2.31, 26.95], [5.26, 5.38, 28.47], [2.26, 3.68, 28.47], [2.98, 5.92, 29.13], [5.98, 3.14, 29.13], [0.67, 0.86, 29.87], [3.68, 2.17, 29.87], [3.44, 1.52, 43.25], [3.45, 4.53, 41.88], [4.94, 1.51, 42.1], [4.95, 5.69, 42.06], [4.95, 3.36, 42.04], [3.45, 1.5, 40.77], [3.44, 4.53, 40.01], [3.44, 1.51, 38.82], [4.94, 4.53, 38.76], [4.95, 2.68, 38.79], [4.95, 0.34, 38.79], [3.44, 4.53, 37.51], [3.44, 1.51, 36.85], [3.44, 4.53, 35.54], [4.95, 1.51, 35.58], [4.94, 5.7, 35.56], [4.94, 3.36, 35.56], [3.44, 1.49, 34.33], [3.43, 4.53, 33.61], [3.47, 1.54, 32.39], [4.93, 4.53, 32.31], [5.0, 2.68, 32.38], [4.95, 0.34, 32.33], [3.41, 4.69, 31.07], [0.44, 1.52, 43.25], [0.44, 4.53, 41.88], [1.94, 1.51, 42.1], [1.95, 5.69, 42.06], [1.94, 3.36, 42.04], [0.44, 1.5, 40.77], [0.44, 4.53, 40.01], [0.44, 1.51, 38.82], [1.94, 4.53, 38.76], [1.94, 2.68, 38.79], [1.94, 0.34, 38.79], [0.44, 4.53, 37.51], [0.44, 1.51, 36.85], [0.43, 4.53, 35.54], [1.94, 1.51, 35.58], [1.94, 5.7, 35.56], [1.93, 3.36, 35.56], [0.44, 1.53, 34.33], [0.43, 4.53, 33.61], [0.47, 1.48, 32.39], [1.93, 4.53, 32.31], [1.95, 2.68, 32.34], [1.99, 0.34, 32.38], [0.41, 4.36, 31.06]], "largest_force_eV_per_A": 0.046}, "run_times": ["structure search with the learned potential PET-MAD and D3 (96 atoms): 184 s on 16 vCPUs (AMD EPYC).", "r²SCAN+rVV10 potentials and edges of a bulk crystal in our DFT code (12 atoms): 9 s on 16 vCPUs (AMD EPYC).", "HSE06 band edges of a bulk crystal in our DFT code (12 atoms): 22 s on 16 vCPUs (AMD EPYC).", "r²SCAN+rVV10 relaxation of a slab in our DFT code, 3 runs (48 to 96 atoms): 70 to 350 s each on 16 vCPUs (AMD EPYC, Intel Xeon).", "r²SCAN+rVV10 single point of a slab in our DFT code, 3 runs (48 to 96 atoms): 25 to 276 s each on 16 vCPUs (AMD EPYC, Intel Xeon)."]}